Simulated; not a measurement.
{"formula": "TlTcF6", "space_group": "R-3m", "property": "effective masses", "method": {"name": "r²SCAN without spin–orbit coupling or phonons, as the bare bands' conductivity masses, averaged over each edge's carriers at 300 K", "program": "The DFT code and BoltzTraP2 26.3.1", "known_error": "We have no test on magnets or on bands as narrow as its holes', whose masses depend strongly on the functional, and whose real carriers often hop as small polarons."}, "notes": ["A carrier's mass is the harmonic mean over directions.", "The distance to the next band is the least at one k-point, among the states within 0.1 eV of the edge.", "A density-of-states mass is that of one band with both spins which would hold as many carriers.", "Spin–orbit coupling on its heavy atoms can change the masses markedly.", "The moments are held in their order, which a real crystal may have lost at 300 K. Another order, even of nearly the same energy, can halve or double a heavy mass.", "Coordinates of k are in the reciprocal axes of the conventional cell.", "The remaining notes are on the crystal's structure and ground state.", "r²SCAN can choose the wrong magnetic order, or give one to a crystal that really has none."], "caution": "Some of these results are doubtful; see the notes after them.", "values": {"electron_mass_mₑ": 2.6, "electron_masses_by_direction_mₑ": {"in the ab plane": 11, "along c": 1.0}, "electron_density_of_states_mass_mₑ": 3.0, "effective_density_of_conduction_states_at_300_K_per_cm3": 1.3e+20, "conduction_bottom_at": "zone-boundary point k = (0, 1, 0.5)", "distance_to_the_next_conduction_band_of_its_spin_eV": 3.73, "distance_to_the_conduction_bottom_of_the_other_spin_eV": 1.05, "hole_mass_mₑ": 12, "hole_masses_by_direction_mₑ": {"in the ab plane": 11, "along c": 16}, "hole_density_of_states_mass_mₑ": 11, "effective_density_of_valence_states_at_300_K_per_cm3": 8.8e+20, "valence_top_at": "zone-boundary point k = (0.5, 0.5, 0)", "distance_to_the_next_valence_band_of_its_spin_eV": 0.0, "distance_to_the_valence_top_of_the_other_spin_eV": 1.12}, "structure": {"cell": {"a": 7.668, "c": 7.539}, "sites": [["Tl", "3a", 0, 0, 0], ["Tc", "3b", 0, 0, 0.5], ["F", "18h", 0.1127, 0.8873, 0.6509]], "relaxed_in": "r²SCAN", "starting_structure": "a guess, made by putting other elements into another crystal's structure, and relaxing or resizing it with learned potentials"}, "ground_state": {"method": "r²SCAN", "program": "dft", "energy_above_hull_meV_per_atom": 0, "magnetic_order": "ferromagnetic", "kind_of_order_is_decided_in_this_method": false}, "notes_on_the_results": {"notes": ["The gap of these bands, 0.18 eV, is well under HSE06's, 1.82, so their edges may be other states than the real ones, or have other shapes.", "The remaining notes are on the crystal's structure and ground state.", "Learned potentials relaxed some other structures of this formula and put them higher, and DFT didn't calculate them, so one may still be lower.", "The magnetic order is undecided, since the lowest states are too close to rank with confidence.", "The gap depends on the order: in r²SCAN and on the same k-points, another state, with opposed spins and no net moment, has a gap that is 0.16 eV wider.", "Without a U, the gap in r²SCAN of a compound with moments on an open d shell can be several times too narrow."]}, "run_times": {"this_property": ["r²SCAN single point with band energies, 5 runs (8 atoms, 432 k-points, spin-polarised): from 13 s (bands at 147 k-points) to 23 s (bands at 320 k-points) on 16 vCPUs (Intel Xeon), summing to 88 s.", "BoltzTraP2, band interpolation and Boltzmann transport (8 atoms, 3 bands, 432 irreducible k-points): 5 s on 4 vCPUs (AMD EPYC).", "Together these used 24 vCPU-minutes."]}}